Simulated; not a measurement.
{"film": "amorphous In–Hf–Zn oxide (In:Hf:Zn = 3:1:2)", "defect": "an oxygen vacancy", "series": "Oxygen vacancies in amorphous In–Hf–Zn oxide (In:Hf:Zn = 3:1:2), from site to site", "method": "Plane-wave PAW DFT in our DFT code, at the one k-point (¼, ¼, ¼) and at the film's own fixed lattice. r²SCAN found the structures, with the middle of a smooth cutoff at 330 eV in the searches and then at 540 eV. HSE06, DD-PBE0 and HISS are single points at those structures, at 510 eV. DD-PBE0 has 1/ε∞ = 0.251 of exact exchange, by the film's calculated ε∞, and HISS is a double range-separated hybrid. An even number of electrons was relaxed without spin, and then tested for a lower magnetic state in r²SCAN, but in the hybrids only at saddles with a narrow gap. \"HSE06, relaxed\" is no single point, but has each structure converged again in HSE06. At each charge DFT relaxed starting structures about the site, and for a full shell that stayed there a learned potential proposed more. The lowest form at the site was taken, which needn't be the lowest in the cell. Where hops were searched, it then settled, step by step, into any lower minimum that it reaches with its electrons kept, either over less than 0.2 eV or, if that minimum is no hop away, by a way no higher than its lowest hop. Values are for the settled form unless they say otherwise. A vacancy lies at that O site of the perfect film which is left over when all O are matched to those by the least movement, so it can move while trapped electrons stay on some of the same metals. An ionised one often settles at another site, and its main level then includes that move. Annealing, which wasn't done, would let an ionised one find lower sites and the glass close up further about it, and so raise its levels. Where no other start held two electrons, some moved metals or an O by 1 to 3 Å to make room for them, and how fast such a form arises is unknown. A hop moves an O or H by over 1.5 Å to another site, or changes what an H is bonded to. It keeps any trapped electrons at every minimum and saddle on its way, and in r²SCAN has a barrier back of at least 0.15 eV. Its barrier is r²SCAN's highest saddle over the start, with no zero-point energy or correction for images. Where it has several, those within 0.1 eV of that one were tested too, and some lower ones, as where its prefactor is large. Its rate adds the waiting time over any of them that lengthens the wait by a quarter or more in some method. An untested one may still be the slowest. A rate is along that one way, and counts no time in any minimum but the start. A hop's end may fall further. A single hop may be undone, so these aren't the activation energies of diffusion. Climbing-image nudged elastic bands (NEBs) ran towards the likeliest neighbouring minima. A saddle was sought at each hump, and any that converged was relaxed down both sides, until saddles, or NEBs with no hump, joined the two ends, or a few rounds had run. The lowest hops found are given, with each sort of end in turn. Rates are from harmonic transition-state theory with quantum modes and no thermal expansion, times Skodje and Truhlar's tunnelling factor for a parabolic barrier. A prefactor is one saddle's rate divided by exp(−barrier/kT), so it includes the zero-point energy, which the barrier leaves out. Every method's rate has r²SCAN's prefactor, in which any other mode within 15 cm⁻¹ of zero counts as 15. The modes are the whole cell's, at the lower cutoff. Structures and charges are r²SCAN's. A metal counts as bonded to O and to H within 2.65 and 2.45 Å for In, 2.75 and 2.45 Å for Hf and 2.5 and 2.25 Å for Zn. A bond to O is broken or made if it passes that by 0.15 Å on both sides. Coordinates are in Å from the O, the vacant site, the H or the middle of two H.", "film's_making": "The film is modelled by 6 cubic and periodic cells of 145 atoms, with no surface and no hydrogen of their own. They're fully oxidised (In at +3, Hf at +4, Zn at +2), so no cation dopes them, and they have no carriers. A learned potential cooled each from a melt, at 30 K/ps from 1,900 to 700 K, at no pressure. Its cations began mixed at random, and cells so small can't show whether they would separate. 1 more of this film's cells was dropped for beginning to crystallise. r²SCAN relaxed the cells to zero pressure, though a cube keeps a shear stress, mostly of 1 to 2 GPa, and aged them: it put a vacancy (neutral, and +2) or a proton at each O, or a hydride beside each metal atom, relaxed, undid that and relaxed again, and kept forms that were over 0.04 eV lower with no O–O or metal–metal bond. A wider search can still find lower ones. A sputtered or ALD film isn't made so, and its structure may differ.", "known_errors": "A random sample of defects was repeated, across some tens of amorphous oxides of In or Sn with various other cations. At the same structures, 55 r²SCAN barriers differed in VASP by 0.04 eV (root mean square; 5% of their mean). Against the RPA at the same structures, 227 barriers differed by 14% of their mean in r²SCAN, 8% in HSE06, 7% in DD-PBE0 and 18% in HISS (root mean squares). On average r²SCAN's were 7% lower, and HISS's 7% higher. The following tests are of the same methods in amorphous In–Ga–Zn oxides, and not in this film. At 34 sites r²SCAN's search was repeated with twice the effort and another seed. Of their 50 lowest barriers, 37 stayed within 0.05 eV. The rest moved by a median of 24%, and three several-fold, mostly as the defect began in another form. At the full cutoff and with opposite finite differences, 12 hops' r²SCAN prefactors moved by 0.08 of a decade (root mean square; 20%), but the harmonic approximation itself wasn't tested. Converged again in cells eight times as large, in r²SCAN at the lower cutoff, 61 barriers moved by 0.10 eV (root mean square; 12% of their mean), and most where the defect rearranges the film widely. Nine more had saddles whose filled level lay over r²SCAN's conduction edge or within 0.3 eV of it, and at least four of those ionised. Even with their electrons kept at the defect, the nine fell by 25% on average (17% in HSE06 at those structures), and two by over 75%. ", "lab_check": "Nothing that this method gives for defects in this film has been checked against measurements. Against six measured amorphous oxides with Sn or Mg, HSE06's gaps were on average 31% too narrow, and HISS's and DD-PBE0's 12 and 15% off (root mean squares). What follows is of the same method in oxides of In, Ga and Zn alone. We found no measured barrier or rate that is known to be this defect's, so these values are unchecked. Models of films' anneals and transistors' drift that were built on like calculations have missed their tests against measurements.", "cell": {"atoms": "In30 Hf10 Zn20 O85", "side_Å": 12.23, "film's_density_g/cm³": 7.16}, "site": "cell 6, site 107 (InHfZn), an O that was chosen at random, apart from its cell's others", "charges": [{"charge": "+2", "start": {"vacant_O_site_in_the_perfect_film,_which_isn't_the_chosen_one": {"its_metals_(and_how_many_O_each_has)": "Zn at 1.98 Å (4 O), In at 2.08 Å (5 O), Hf at 2.11 Å (6 O)", "Bader_charge_e": -1.3, "electron's_potential_energy_over_the_mean_at_O_eV": 0.18}}, "search": "20 relaxations at neighbouring places, 44 NEBs and 50 saddles", "hops": [{"hop": "the vacancy moves", "saddles_on_the_way": 2, "at_the_highest": "a rearrangement on the way", "film's_change": {"furthest_move": "O by 1.55 Å", "move_over_0.5_Å": "4 O, 1 In and 1 Zn", "bonds_broken": "3 In–O and 1 Zn–O", "bonds_made": "2 In–O, 1 Hf–O and 1 Zn–O"}, "saddle": {"its_unstable_mode_moves_most": "O", "moving_O's_metals": "Zn at 1.91 Å (4 O), Zn at 1.98 Å (4 O), In at 2.17 Å (6 O)", "atoms_within_3.5_Å_of_the_moving_O_xyz": "O 0.00 0.00 0.00; Zn -1.78 0.05 -0.70; Zn 1.48 -1.31 0.07; In 1.38 1.57 0.59; O 2.75 0.12 -0.22; O -2.42 -1.70 0.02; O -0.30 2.79 1.08; O 0.92 -2.86 -0.87; Zn -0.65 1.45 2.74; O 1.25 1.01 2.73; In 0.77 1.39 -2.80; O -3.02 1.03 0.45; O 0.61 -0.59 -3.14; O 1.32 2.72 -1.25; In -1.56 -2.23 1.90; O -1.73 -0.32 2.91; In -1.20 -3.07 -1.06", "imaginary_wavenumber_cm⁻¹": 66}, "end": {"metals_about_the_emptied_site": "InHfZn"}, "end_over_the_start_eV": {"r²SCAN": 0.34, "HSE06": 0.18, "DD-PBE0": 0.19, "HISS": 0.11}, "barrier's_range_across_methods": {"eV": 0.25, "percent_of_their_mean": 52}, "zero-point_change_eV": 0.03, "rates": {"100 °C": {"prefactor_THz": 1.0, "log10_of_the_rate_per_second": {"r²SCAN": 3.7, "HSE06": 5.8, "DD-PBE0": 5.7, "HISS": 7.1}, "range_in_decades": 3.3}, "250 °C": {"prefactor_THz": 1.2, "log10_of_the_rate_per_second": {"r²SCAN": 6.2, "HSE06": 7.6, "DD-PBE0": 7.6, "HISS": 8.5}, "range_in_decades": 2.4}, "400 °C": {"prefactor_THz": 1.3, "log10_of_the_rate_per_second": {"r²SCAN": 7.5, "HSE06": 8.7, "DD-PBE0": 8.6, "HISS": 9.4}, "range_in_decades": 1.9}}, "notes": ["At the end, relaxing in HSE06 led to another structure, with a move of 0.9 Å, so that has no value."]}, {"hop": "the vacancy moves", "saddles_on_the_way": 5, "film's_change": {"furthest_move": "O by 3.11 Å", "move_over_0.5_Å": "5 O, 2 In and 1 Zn", "bonds_broken": "5 In–O, 1 Hf–O and 3 Zn–O", "bonds_made": "4 In–O, 3 Hf–O and 2 Zn–O"}, "saddle": {"its_unstable_mode_moves_most": "O", "moving_O's_metals": "Zn at 1.89 Å (4 O), In at 2.02 Å (5 O), In at 2.03 Å (5 O)", "atoms_within_3.5_Å_of_the_moving_O_xyz": "O 0.00 0.00 0.00; Zn -0.17 1.72 -0.77; In 0.73 -1.53 -1.11; In 0.24 -0.59 1.93; O -1.93 1.68 0.20; O 0.98 -2.38 1.03; O 1.74 2.15 -0.70; O -1.67 -1.59 1.86; In -2.91 -0.41 0.46; O -0.92 -2.76 -0.99; O 2.78 -1.06 -0.84; O 0.00 1.39 2.86; Zn 3.16 0.58 -0.05; Zn -1.75 1.77 2.13; O -0.84 1.73 -2.78", "imaginary_wavenumber_cm⁻¹": 64}, "end": {"metals_about_the_emptied_site": "In3Zn"}, "end_over_the_start_eV": {"r²SCAN": -0.43, "HSE06": -0.66, "DD-PBE0": -0.66, "HISS": -0.84}, "barrier_eV": {"HSE06": 0.49, "DD-PBE0": 0.49, "HISS": 0.3}, "barrier's_range_across_methods": {"eV": 0.38, "percent_of_their_mean": 78}, "zero-point_change_eV": 0.06, "other_saddles_that_slow_it": [{"over_r²SCAN's_highest_eV": {"r²SCAN": -0.06, "HSE06": -0.09, "DD-PBE0": -0.09, "HISS": -0.16}, "imaginary_wavenumber_cm⁻¹": 126, "zero-point_change_eV": 0.09, "prefactor_THz": {"100 °C": 0.0077, "250 °C": 0.012, "400 °C": 0.014}}], "rates": {"100 °C": {"prefactor_THz": 0.15, "log10_of_the_rate_per_second": {"r²SCAN": 1.3, "HSE06": 4.2, "DD-PBE0": 4.2, "HISS": 7.0}, "range_in_decades": 5.8}, "250 °C": {"prefactor_THz": 0.2, "log10_of_the_rate_per_second": {"r²SCAN": 3.9, "HSE06": 6.1, "DD-PBE0": 6.0, "HISS": 8.2}, "range_in_decades": 4.3}, "400 °C": {"prefactor_THz": 0.23, "log10_of_the_rate_per_second": {"r²SCAN": 5.4, "HSE06": 7.0, "DD-PBE0": 7.0, "HISS": 8.8}, "range_in_decades": 3.4}}, "notes": ["At the end, relaxing in HSE06 led to another structure, with a move of 1.0 Å, so that has no value.", "Its rates count the other saddle given too, while the barrier and the prefactor beside them are those of r²SCAN's highest alone. A height over it is from single points at both saddles, as the search left them, with spin tested only at a narrow gap."]}, {"hop": "the vacancy moves", "saddles_on_the_way": 2, "film's_change": {"furthest_move": "O by 2.79 Å", "move_over_0.5_Å": "3 O, 2 In, 1 Zn and 1 Hf", "bonds_broken": "3 In–O, 2 Hf–O and 3 Zn–O", "bonds_made": "2 In–O, 2 Hf–O and 2 Zn–O"}, "saddle": {"its_unstable_mode_moves_most": "O", "moving_O's_metals": "In at 2.02 Å (4 O), In at 2.12 Å (5 O), Zn at 2.31 Å (5 O)", "atoms_within_3.5_Å_of_the_moving_O_xyz": "O 0.00 0.00 0.00; In 0.57 1.92 -0.29; In -1.41 -0.55 -1.49; Zn 1.07 -2.04 -0.23; Zn -1.77 0.40 1.80; O -1.02 -2.45 -0.55; O -2.79 0.57 -0.24; O 0.89 -2.29 1.70; O -0.25 0.15 3.17; Zn 1.42 -0.87 2.77; O -0.88 2.66 -1.63; O 1.08 -2.20 -2.27; In -1.22 -2.73 1.48; O -0.46 0.24 -3.34; O 2.42 2.30 -0.96", "imaginary_wavenumber_cm⁻¹": 108}, "end": {"metals_about_the_emptied_site": "In2Zn"}, "end_over_the_start_eV": {"r²SCAN": 0.13, "HSE06": -0.04, "DD-PBE0": -0.04, "HISS": -0.22}, "barrier_eV": {"HSE06": 0.56, "DD-PBE0": 0.56, "HISS": 0.54}, "barrier's_range_across_methods": {"eV": 0.15, "percent_of_their_mean": 26}, "zero-point_change_eV": 0.01, "rates": {"100 °C": {"prefactor_THz": 0.52, "log10_of_the_rate_per_second": {"r²SCAN": 2.4, "HSE06": 4.2, "DD-PBE0": 4.1, "HISS": 4.5}, "range_in_decades": 2.1}, "250 °C": {"prefactor_THz": 0.54, "log10_of_the_rate_per_second": {"r²SCAN": 5.1, "HSE06": 6.4, "DD-PBE0": 6.3, "HISS": 6.6}, "range_in_decades": 1.5}, "400 °C": {"prefactor_THz": 0.56, "log10_of_the_rate_per_second": {"r²SCAN": 6.6, "HSE06": 7.6, "DD-PBE0": 7.5, "HISS": 7.7}, "range_in_decades": 1.2}}}], "notes": ["At the start, relaxing in HSE06 led to another structure, with a move of 1.1 Å, so that has no value."]}, {"charge": "0", "start": {"vacant_O_site_in_the_perfect_film": {"its_metals_(and_how_many_O_each_has)": "Zn at 1.90 Å (4 O), In at 2.07 Å (5 O), Hf at 2.09 Å (6 O)", "Bader_charge_e": -1.3, "electron's_potential_energy_over_the_mean_at_O_eV": 0.44}, "trapped_electrons": {"of_the_highest_filled_level": "Zn with 3 O has 19% (and gains 0.44 e), In with 4 O has 18% (and gains 0.66 e)", "closest_of_those_metals": "Zn–In at 2.84 Å, against 3.46 in the perfect film"}}, "search": "12 relaxations at neighbouring places, 11 NEBs and 14 saddles", "ionising": "It can give electrons to the conduction band. In r²SCAN the lowest such way found has its top 0.20 eV over the start. That is only an upper bound, and has no rate, since the band lies well over its true edge at this k-point.", "hops": "None with a converged saddle and its electrons trapped all the way was found within about 3.5 eV, which doesn't show that there is none.", "notes": ["The search went on past any minimum in which its electrons stayed on the same two metals, or in the same lone pair of a Sn, Sb or Ge, and counted that as its own site."]}], "note_on_the_runs": "A run of rough relaxations has up to four, with the time of all and the steps of the longest.", "run_times": ["rough r²SCAN relaxations of a search, in our DFT code, 10 runs (144 atoms): 224 to 1,385 s each on 4 vCPUs (AMD EPYC, Intel Xeon).", "rough r²SCAN bands, with their saddles and descents, in our DFT code, 55 runs (144 atoms): 172 to 3,852 s each on 4 vCPUs (AMD EPYC, Intel Xeon).", "r²SCAN saddle search and single point, in our DFT code, 4 runs (144 atoms): 291 to 535 s each on 8 vCPUs (AMD EPYC, Intel Xeon).", "single points in HSE06, DD-PBE0, HISS, with the search for lower states, in our DFT code, 6 runs (144 atoms): 43 to 61 s each on one H100.", "HSE06 saddle search and single point, in our DFT code, 3 runs (144 atoms): 33 to 35 s each on one H100.", "r²SCAN relaxation and single point, in our DFT code, 3 runs (144 atoms): 293 to 904 s each on 8 vCPUs (Intel Xeon).", "HSE06 relaxation and single point, in our DFT code, 3 runs (144 atoms): 21 to 29 s each on one H100.", "the whole cell's rough r²SCAN force constants, by finite differences, in our DFT code, 8 runs (144 atoms): 141 to 183 s each on one H100.", "single points in r²SCAN, HSE06, DD-PBE0, HISS, with the search for lower states, in our DFT code, 5 runs (144 atoms): 43 to 58 s each on one H100."]}